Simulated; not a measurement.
{"material": "Fm-3m YSb(100) on P6₃/mmc SrAgP(10-14)", "family": "metals on semiconductors and insulators", "design": {"substrate": "SrAgP", "film": "YSb", "fit": 1}, "method": "One abrupt interface between two stoichiometric slabs in vacuum, at 0 K, with the film strained to the substrate. Indices are on the axes of each space group's standard setting. Each crystal was relaxed beforehand in r²SCAN+rVV10 in VASP. The learned potential PET-MAD ranked its faces and endings, and with D3 chose the arrangement, and but for magnetic metals and some other magnets set the film's thinning and inner displacements and each slab's far face, which DFT holds as they are. r²SCAN+rVV10 in our DFT code (PAW, 480 eV, dipole correction) relaxed up to 6 Å on each side of the interface, and the same atoms of each slab alone, for up to three pairs of endings. The values are those of the pair with the highest work of separation less the cost of its two cuts, which is the potential's less what the bare slabs gain in DFT. Band edges are those of the unstrained bulk crystals in HSE06, plus any spin–orbit shift from r²SCAN in VASP, lined up by the atoms' potentials in each slab's middle, and followed to the interface along any field there.", "check_against_measurements": {"summary": "The barriers were compared with published measurements on 249 pairs, whatever face was measured and with a pair's two barriers related by its measured gap, and were 0.45 eV off for electrons and 0.53 for holes (root mean square), with the largest misses on wide gaps. Their differences between two substrates under one metal beat predicting none, though for electrons only narrowly without the gaps of over 5 eV, but those between two metals on one substrate didn't: they were 0.44 eV off against 0.38, though 70% of those measured at 0.2 eV or more had the right sign. The works were compared with those of 62 pairs, mostly from liquid drops on ceramics or glass and then raised by 28% (the median by which the solid metals' calculated surface energies exceed their liquids' measured surface tensions), and were 0.76 J/m² too high on average, most of all on nitrides, SiC and diamond, and their differences were worse than predicting none (1.04 against 0.54 J/m²). The dipole is unchecked. Where two metals' barriers were calculated to differ by 0.65 eV or more, the measured difference was typically a third of that, so a ranking of metals is the calculation's, and may not hold in real contacts. The 25 electron barriers that were calculated at 0.6 eV or less, with 1.5 eV or more for holes, were 0.5 eV too low on average. About a fifth of the library was added after this comparison: most of its magnets, ordered alloys and semimetals, every crystal of over 24 atoms, and those with Pr, Nd or a noble gas. Eleven electron barriers with those metals, seven of them Cr's, were then 0.77 eV off, or 0.43 without Cr on BN, which was 2.2 eV too low. Three more were stopped unfinished.", "properties": {"electron barrier": {"bar": "missed, with an error in a change of substrate of 0.63 eV, against a bar of 0.40 and 1.31 for predicting no change", "least_change_taken_as_resolved": "0.65 eV"}, "hole barrier": {"bar": "missed, with an error in a change of substrate of 0.80 eV, against a bar of 0.40 and 1.71 for predicting no change", "least_change_taken_as_resolved": "0.8 eV"}}, "failed": {"a barrier's change between two metals on one substrate": "an error of 0.44 eV, against a bar of 0.40 and 0.38 for predicting no change", "work of separation": "an error in a change of 1.04 J/m², against a bar of 0.45 and 0.54 for predicting no change"}}, "known_limit": "Against measurements of liquid metals on crystals with a gap, this method's works of separation did worse than predicting no change. They are those of ideal, clean faces, and can be many times the measured ones, above all on diamond, SiC and nitrides.", "warnings": ["Nothing tests how far the two crystals would react in time, or whether this interface could be grown. Other faces, endings or oxygen contents can give very different values."], "caution": "Some of these results are doubtful; see the notes after them.", "substrate": {"formula": "SrAgP", "space_group": "P6_3/mmc", "lattice_lengths_A": [4.394, 4.394, 8.251], "face": "(10-14)", "cells_in_the_ending": 1, "outer_planes_before_relaxing": "Ag, P at 0.6 Å, Sr₂ at 1.2 Å, AgP at 1.8 Å", "on_the_relaxed_bare_face": "each element's outermost atom lies at a depth of 0.0 Å for Ag, 0.8 Å for P and 1.4 Å for Sr", "hse06_gap_eV": 0.94, "r2scan_rvv10_gap_without_spin_orbit_coupling_eV": 0.6, "spin_orbit_coupling_included": true, "bare_ionisation_energy_eV": 3.11, "bare_electron_affinity_eV": 2.16}, "film": {"formula": "YSb", "space_group": "Fm-3m", "lattice_lengths_A": [6.192, 6.192, 6.192], "face": "(100)", "cells_in_the_ending": 1, "outer_planes_before_relaxing": "YSb, YSb at 3.1 Å", "on_the_relaxed_bare_face": "each element's outermost atom lies at a depth of 0.0 Å for Sb and 0.2 Å for Y", "note": "The lattice lengths are the unstrained crystal's, and the bare levels the strained film's.", "bare_work_function_eV": 4.08}, "fit": "4 cells of YSb(100) on 1 of SrAgP(10-14), with [011] along [1-210], in 76.1 Å² and 110 atoms; the film is strained by +0.4% and −1.1% in the plane and +0.3% along its normal", "values": {"electron_barrier_eV": 0.99, "hole_barrier_eV": -0.04, "work_of_separation_J_per_m2": 0.99, "shortest_distance_across_A": 2.83, "interface_dipole_eV": 0.94}, "standard_errors": {"electron_barrier_eV": 0.2, "hole_barrier_eV": 0.2, "interface_dipole_eV": 0.2}, "definitions": {"electron_barrier_eV": "The substrate's conduction edge less the Fermi level.", "hole_barrier_eV": "The Fermi level less the substrate's valence edge.", "work_of_separation_J_per_m2": "The energy to part the interface into two relaxed slabs, with the film still strained.", "shortest_distance_across_A": "The shortest distance between an atom of the substrate and one of the film.", "interface_dipole_eV": "How far joining raises the film's levels against the substrate's, from where a common vacuum level puts them.", "standard_errors": "Rough allowances for tied endings, a field in a slab, charge in r²SCAN's bands or a semimetal's gap on the k-mesh. They aren't statistical, and leave out the method's own error."}, "search": ["the learned potential PET-MAD, with D3's dispersion, relaxed 32 placings, and has a work of separation of 1.05 J/m² for this one", "SrAgP ends, before relaxing and in one cell of its face, in Ag, P at 0.6 Å, Sr₂ at 1.2 Å, AgP at 1.8 Å", "YSb ends, before relaxing and in one cell of its face, in YSb, YSb at 3.1 Å"], "other_endings": [], "bonding": "shortest distance across 2.83 Å (Y–P, the film's atom first); contacts within 1.17 times their covalent radii and 0.7 Å of both atoms' shortest: Y–P 2.6 per nm² at 2.83–3.05 Å, Sb–Ag 2.6 per nm² at 2.87–2.91 Å, Y–Ag 3.9 per nm² at 2.99–3.61 Å, Sb–Sr 5.3 per nm² at 3.53–3.59 Å, Y–Sr 2.6 per nm² at 3.87–3.88 Å", "structure": {"cell_A": [[4.394, 0.0, 0.0], [0.0, 17.314, 0.0], [0.0, 0.0, 50.4]], "symbols": "Ag P Sr Sr Ag P Ag P Sr Sr Ag P Ag P Sr Sr Ag P Ag P Sr Sr Ag P Ag P Sr Sr Ag P Ag P Sr Sr Ag P Ag P Sr Sr Ag P Ag P Sr Sr Ag P Ag P Sr Sr Ag P Ag P Sr Sr Ag P Ag P Sr Sr Ag P Ag P Sr Sr Ag P Ag P Sr Sr P Ag Y Sb Y Sb Y Sb Y Sb Y Sb Y Sb Y Sb Y Sb Y Sb Y Sb Y Sb Y Sb Y Sb Y Sb Y Sb Y Sb", "substrate_atoms": 78, "positions_from_the_learned_potential_A": [[2.2, 5.8, 7.64], [0.0, 6.06, 8.49], [4.39, 11.58, 9.1], [4.39, 3.1, 9.04], [0.0, 8.44, 9.22], [0.0, 17.19, 9.69], [2.2, 1.01, 9.97], [2.2, 9.71, 9.97], [2.2, 15.29, 10.62], [2.2, 6.47, 10.67], [2.2, 11.95, 11.27], [2.2, 3.28, 11.32], [0.0, 4.43, 11.92], [4.39, 13.06, 11.85], [4.39, 1.19, 12.47], [4.39, 9.77, 12.46], [0.0, 15.3, 13.05], [0.0, 6.64, 13.13], [2.2, 7.73, 13.68], [2.2, 16.39, 13.68], [2.2, 4.52, 14.29], [2.2, 13.18, 14.29], [2.2, 1.31, 14.89], [2.2, 9.96, 14.89], [0.0, 11.08, 15.5], [0.0, 2.42, 15.5], [4.39, 7.86, 16.1], [4.39, 16.52, 16.1], [4.39, 4.65, 16.71], [4.39, 13.31, 16.71], [2.2, 14.42, 17.31], [2.2, 5.77, 17.31], [2.2, 11.21, 17.92], [2.2, 2.55, 17.92], [2.2, 8.0, 18.52], [2.2, 16.65, 18.52], [0.0, 0.45, 19.13], [0.0, 9.11, 19.13], [4.39, 14.56, 19.73], [4.39, 5.9, 19.73], [4.39, 11.34, 20.33], [4.39, 2.69, 20.33], [2.2, 3.8, 20.94], [2.2, 12.46, 20.94], [2.2, 0.59, 21.54], [2.2, 9.24, 21.54], [2.2, 14.69, 22.15], [2.2, 6.03, 22.15], [0.0, 7.15, 22.75], [0.0, 15.8, 22.75], [4.39, 3.93, 23.36], [4.39, 12.59, 23.36], [4.39, 0.72, 23.96], [4.39, 9.38, 23.96], [2.2, 10.49, 24.57], [2.2, 1.83, 24.57], [2.2, 7.28, 25.17], [2.2, 15.93, 25.17], [2.2, 4.06, 25.77], [2.2, 12.72, 25.77], [0.0, 13.81, 26.48], [4.39, 5.2, 26.24], [0.0, 10.64, 26.98], [4.39, 2.0, 27.0], [4.39, 7.37, 27.53], [0.0, 15.98, 27.75], [2.2, 17.16, 28.21], [2.2, 8.62, 27.99], [2.2, 13.86, 29.16], [2.19, 5.31, 28.63], [2.2, 10.75, 29.49], [2.19, 2.18, 29.29], [4.39, 3.36, 30.11], [0.0, 11.82, 30.04], [0.0, 0.27, 30.46], [4.39, 8.69, 30.31], [0.0, 5.8, 30.63], [2.2, 6.56, 31.54], [2.2, 9.02, 42.51], [0.01, 11.18, 42.76], [0.01, 11.18, 39.6], [2.21, 9.02, 39.52], [2.21, 9.07, 36.35], [0.01, 11.19, 36.29], [0.01, 11.42, 32.85], [2.2, 9.04, 33.08], [2.2, 4.69, 42.51], [0.01, 6.85, 42.76], [0.01, 6.85, 39.6], [2.21, 4.69, 39.52], [2.21, 4.72, 36.54], [0.01, 6.9, 36.56], [0.0, 6.72, 33.56], [2.2, 4.56, 33.56], [2.2, 0.36, 42.51], [0.01, 2.53, 42.76], [0.01, 2.52, 39.6], [2.21, 0.36, 39.52], [2.21, 0.35, 36.45], [0.01, 2.5, 36.57], [0.01, 2.54, 33.61], [2.2, 0.35, 33.16], [2.2, 13.35, 42.51], [0.01, 15.51, 42.76], [0.01, 15.51, 39.6], [2.21, 13.35, 39.52], [2.21, 13.29, 36.35], [0.01, 15.5, 36.58], [0.01, 15.53, 33.67], [2.2, 13.55, 33.08]], "relaxed_positions_A": [[2.2, 5.8, 7.64], [0.0, 6.06, 8.49], [4.39, 11.58, 9.1], [4.39, 3.1, 9.04], [0.0, 8.44, 9.22], [0.0, 17.19, 9.69], [2.2, 1.01, 9.97], [2.2, 9.71, 9.97], [2.2, 15.29, 10.62], [2.2, 6.47, 10.67], [2.2, 11.95, 11.27], [2.2, 3.28, 11.32], [0.0, 4.43, 11.92], [4.39, 13.06, 11.85], [4.39, 1.19, 12.47], [4.39, 9.77, 12.46], [0.0, 15.3, 13.05], [0.0, 6.64, 13.13], [2.2, 7.73, 13.68], [2.2, 16.39, 13.68], [2.2, 4.52, 14.29], [2.2, 13.18, 14.29], [2.2, 1.31, 14.89], [2.2, 9.96, 14.89], [0.0, 11.08, 15.5], [0.0, 2.42, 15.5], [4.39, 7.86, 16.1], [4.39, 16.52, 16.1], [4.39, 4.65, 16.71], [4.39, 13.31, 16.71], [2.2, 14.42, 17.31], [2.2, 5.77, 17.31], [2.2, 11.21, 17.92], [2.2, 2.55, 17.92], [2.2, 8.0, 18.52], [2.2, 16.65, 18.52], [0.0, 0.45, 19.13], [0.0, 9.11, 19.13], [4.39, 14.56, 19.73], [4.39, 5.9, 19.73], [4.39, 11.34, 20.33], [4.39, 2.69, 20.33], [2.2, 3.8, 20.94], [2.2, 12.46, 20.94], [2.2, 0.59, 21.54], [2.2, 9.24, 21.54], [2.2, 14.69, 22.15], [2.2, 6.03, 22.15], [0.0, 7.15, 22.75], [0.0, 15.8, 22.75], [4.39, 3.93, 23.36], [4.39, 12.59, 23.36], [4.39, 0.72, 23.96], [4.39, 9.38, 23.96], [2.2, 10.49, 24.57], [2.2, 1.83, 24.57], [2.2, 7.28, 25.17], [2.2, 15.93, 25.17], [2.2, 4.06, 25.77], [2.2, 12.72, 25.77], [0.0, 13.82, 26.48], [4.39, 5.18, 26.26], [0.0, 10.63, 26.98], [4.39, 2.02, 26.99], [4.39, 7.38, 27.52], [0.0, 15.97, 27.81], [2.2, 17.15, 28.22], [2.2, 8.6, 28.03], [2.2, 13.83, 29.07], [2.2, 5.31, 28.65], [2.2, 10.74, 29.51], [2.2, 2.17, 29.33], [4.39, 3.37, 30.13], [0.0, 11.81, 30.09], [0.0, 0.3, 30.47], [4.4, 8.67, 30.32], [0.0, 5.79, 30.68], [2.2, 6.56, 31.57], [2.2, 8.99, 42.6], [0.0, 11.16, 42.85], [0.01, 11.16, 39.69], [2.2, 8.99, 39.61], [2.2, 9.04, 36.42], [0.0, 11.16, 36.38], [0.0, 11.37, 32.88], [2.2, 9.01, 33.14], [2.2, 4.67, 42.6], [0.0, 6.83, 42.85], [0.01, 6.83, 39.69], [2.2, 4.66, 39.61], [2.2, 4.69, 36.61], [0.0, 6.87, 36.62], [0.0, 6.71, 33.59], [2.2, 4.54, 33.62], [2.2, 0.34, 42.6], [0.0, 2.5, 42.85], [0.01, 2.5, 39.69], [2.2, 0.34, 39.61], [2.2, 0.34, 36.54], [0.0, 2.48, 36.62], [0.0, 2.53, 33.63], [2.2, 0.32, 33.24], [2.2, 13.32, 42.6], [0.0, 15.49, 42.85], [0.01, 15.48, 39.69], [2.2, 13.32, 39.61], [2.2, 13.27, 36.46], [0.0, 15.47, 36.64], [0.0, 15.48, 33.71], [2.2, 13.48, 33.23]], "largest_force_eV_per_A": 0.036}, "notes_on_the_results": {"warnings": ["Alone, the slab of SrAgP has states deep in its gap, as a face that isn't fully reconstructed does. Its bare levels, the dipole and the work may therefore be far from a real surface's, and so may the line-up where the crystals hardly bond.", "The Fermi level has reached r²SCAN's own valence band, whose carriers hold it back, so the barriers are less sure. The edges are read just behind the relaxed atoms.", "A negative barrier's size isn't reliable, since the edges were corrected after the charge had settled, and the k-mesh misses the band's extremum. It means that there is little or no barrier, and that the other is about the gap.", "YSb has few states at its Fermi level, which its faces, strain or doping can therefore move, and it's calculated without spin–orbit coupling."]}, "run_times": ["structure search with the learned potential PET-MAD and D3 (110 atoms): 187 s on 16 vCPUs (AMD EPYC).", "r²SCAN+rVV10 potentials and edges of a bulk crystal in our DFT code (6 atoms): 4 s on 16 vCPUs (AMD EPYC).", "HSE06 band edges of a bulk crystal in our DFT code (6 atoms): 20 s on 16 vCPUs (Intel Xeon).", "r²SCAN+rVV10 relaxation of a slab in our DFT code, 3 runs (32 to 110 atoms): 29 to 550 s each on 16 vCPUs (AMD EPYC).", "r²SCAN+rVV10 single point of a slab in our DFT code, 2 runs (78 to 110 atoms): 214 to 428 s each on 60 vCPUs (AMD EPYC, Intel Xeon).", "r²SCAN+rVV10 single point of a slab in our DFT code (32 atoms): 39 s on 16 vCPUs (AMD EPYC)."]}